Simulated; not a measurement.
{"material": "Fd-3m ZnAl₂O₄(100) on C2/m Al₂O₃(100)", "family": "junctions of semiconductors and insulators", "design": {"substrate": "Al2O3 C2/m", "film": "ZnAl2O4", "fit": 1}, "method": "One abrupt interface between two stoichiometric slabs in vacuum, at 0 K, with the film strained to the substrate. Indices are on the axes of each space group's standard setting. Each crystal was relaxed beforehand in r²SCAN+rVV10 in VASP. The learned potential PET-MAD ranked its faces and endings, and with D3 chose the arrangement, and but for magnetic metals and some other magnets set the film's thinning and inner displacements and each slab's far face, which DFT holds as they are. r²SCAN+rVV10 in our DFT code (PAW, 480 eV, dipole correction) relaxed up to 6 Å on each side of the interface, and the same atoms of each slab alone, for up to three pairs of endings. The values are those of the pair with the highest work of separation less the cost of its two cuts, which is the potential's less what the bare slabs gain in DFT. Band edges are those of the unstrained bulk crystals in HSE06, plus any spin–orbit shift from r²SCAN in VASP, lined up by the atoms' potentials in each slab's middle, and followed to the interface along any field there.", "check_against_measurements": {"summary": "The valence offsets were compared with published measurements on 103 pairs, whatever face was measured, and the conduction offsets on 40, many of them derived from measured gaps. They were 0.91 and 0.93 eV off (root mean square). Half of the valence offsets were within 0.38 eV, but 19 missed by over 1 eV, and the worst by 3.9 eV. Sorted afterwards, those with a face that is said to be made neutral by a partly filled plane, or with a warning of a field, did no better than predicting no change, and those with a gap of over 6 eV were about 1.2 eV off. The work and the dipole are unchecked. About a fifth of the library was added after this comparison: most of its magnets, ordered alloys and semimetals, every crystal of over 24 atoms, and those with Pr, Nd or a noble gas.", "properties": {"valence offset": {"bar": "missed, with a mean error in a change of 0.92 eV, against a bar of 0.35 and 1.76 for predicting no change", "least_change_taken_as_resolved": "0.95 eV"}, "conduction offset": {"bar": "missed, with a mean error in a change of 0.70 eV, against a bar of 0.35 and 1.42 for predicting no change", "least_change_taken_as_resolved": "0.95 eV"}}}, "known_limit": "Our DFT code often warns that a k-mesh, which is shifted off Γ, lacks the crystal's symmetry. For 107 bulk crystals with that warning, the HSE06 gaps were within 0.1 eV of VASP's. Its effect on the slabs is untested.", "warnings": ["Nothing tests how far the two crystals would react in time, or whether this interface could be grown. Other faces, endings or oxygen contents can give very different values."], "caution": "Some of these results are doubtful; see the notes after them.", "substrate": {"formula": "Al2O3", "space_group": "C2/m", "lattice_lengths_A": [11.754, 2.903, 5.61], "face": "(100)", "cells_in_the_ending": 1, "outer_planes_before_relaxing": "AlO₂, Al at 0.9 Å, O₂ at 2.0 Å", "on_the_relaxed_bare_face": "each element's outermost atom lies at a depth of 0.0 Å for O and 0.3 Å for Al", "hse06_gap_eV": 6.64, "r2scan_rvv10_gap_without_spin_orbit_coupling_eV": 5.57, "spin_orbit_coupling_included": false, "bare_ionisation_energy_eV": 7.94, "bare_electron_affinity_eV": 1.3}, "film": {"formula": "ZnAl2O4", "space_group": "Fd-3m", "lattice_lengths_A": [8.061, 8.061, 8.061], "face": "(100)", "cells_in_the_ending": 1, "outer_planes_before_relaxing": "AlO₂, Zn at 1.1 Å, Al₂O₄ at 2.1 Å (the cut goes through a plane of Al₂O₄, and leaves it partly filled, with AlO₂)", "on_the_relaxed_bare_face": "each element's outermost atom lies at a depth of 0.0 Å for O, 0.6 Å for Al and 1.2 Å for Zn", "note": "The lattice lengths are the unstrained crystal's, and the bare levels the strained film's.", "hse06_gap_eV": 6.04, "r2scan_rvv10_gap_without_spin_orbit_coupling_eV": 4.76, "spin_orbit_coupling_included": true, "bare_ionisation_energy_eV": 9.2, "bare_electron_affinity_eV": 3.16}, "fit": "1 cell of ZnAl₂O₄(100) on 2 of Al₂O₃(100), with [01-1] along [001], in 32.6 Å² and 143 atoms; the film is strained by +1.8% and −1.6% in the plane and −0.1% along its normal", "values": {"valence_offset_eV": -2.17, "conduction_offset_eV": -2.77, "work_of_separation_J_per_m2": 1.33, "shortest_distance_across_A": 1.8, "interface_dipole_eV": -0.91, "alignment": "staggered (type II), with the lower conduction edge in ZnAl₂O₄ and the higher valence edge in Al₂O₃"}, "standard_errors": {}, "definitions": {"valence_offset_eV": "The film's valence edge less the substrate's.", "conduction_offset_eV": "The film's conduction edge less the substrate's.", "work_of_separation_J_per_m2": "The energy to part the interface into two relaxed slabs, with the film still strained.", "shortest_distance_across_A": "The shortest distance between an atom of the substrate and one of the film.", "interface_dipole_eV": "How far joining raises the film's levels against the substrate's, from where a common vacuum level puts them."}, "search": ["the learned potential PET-MAD, with D3's dispersion, relaxed 30 placings of 2 pairs of endings, and has a work of separation of 1.36 J/m² for this one", "Al₂O₃ ends, before relaxing and in one cell of its face, in AlO₂, Al at 0.9 Å, O₂ at 2.0 Å", "ZnAl₂O₄ ends, before relaxing and in one cell of its face, in AlO₂, Zn at 1.1 Å, Al₂O₄ at 2.1 Å (the cut goes through a plane of Al₂O₄, and leaves it partly filled, with AlO₂)"], "other_endings": ["in the same DFT with ZnAl₂O₄ ending in another arrangement of the same planes, which ranks 0.10 J/m² behind: valence offset −0.46 eV, conduction offset −1.06 eV, dipole +0.96 eV and work of separation 1.21 J/m², with a bare ionisation energy of 9.36 eV for ZnAl₂O₄ and O–Al nearest across (its joined cell's furthest atom, of Zn, moved 0.53 Å)"], "bonding": "shortest distance across 1.80 Å (Al–O, the film's atom first); contacts within 1.17 times their covalent radii and 0.7 Å of both atoms' shortest: Al–O 3.1 per nm² at 1.80 Å, O–Al 3.1 per nm² at 1.83 Å", "structure": {"cell_A": [[0.0, 5.61, 0.0], [-5.806, 0.0, 0.0], [0.0, 0.0, 56.0]], "symbols": "O O Al Al O O Al Al O O O O Al Al O O Al Al O O O O Al Al O O Al Al O O O O Al Al O O Al Al O O O O Al Al O O Al Al O O O O Al Al O O Al Al O O O O Al Al O O Al Al O O O O Al Al O O Al Al O O O O Al Zn O O Al Al O O Zn O O Al Al O O Zn O O Al Al O O Zn O O Al Al O O Zn O O Al Al O O Zn O O Al Al O O Zn O O Al Al O O Zn O O Al Al O O Zn Al O O", "substrate_atoms": 80, "positions_from_the_learned_potential_A": [[-1.45, 1.14, 7.35], [-1.45, 4.31, 7.38], [-2.9, 5.53, 7.61], [-1.45, 2.72, 8.19], [-2.9, 2.7, 9.2], [-2.9, 5.56, 9.43], [-1.45, 5.52, 10.39], [-2.9, 2.8, 11.09], [-1.45, 3.97, 11.18], [-1.45, 1.45, 11.28], [-2.9, 2.64, 13.03], [-0.0, 0.11, 13.16], [-1.45, 1.28, 13.2], [-2.9, 4.16, 13.97], [-1.45, 4.11, 14.95], [-1.45, 1.41, 15.06], [-2.9, 1.36, 16.04], [-1.45, 4.23, 16.81], [-2.9, 5.41, 16.85], [-0.0, 2.88, 16.98], [-1.45, 4.06, 18.73], [-1.45, 1.53, 18.86], [-2.9, 2.71, 18.9], [-1.45, 5.59, 19.67], [-2.9, 5.54, 20.65], [-2.9, 2.83, 20.76], [-1.45, 2.78, 21.74], [-2.9, 0.05, 22.51], [-1.45, 1.23, 22.55], [-1.45, 4.31, 22.68], [-2.92, 5.49, 24.43], [-5.8, 2.98, 24.53], [-1.46, 4.14, 24.62], [-2.91, 1.41, 25.35], [-1.42, 1.34, 26.24], [-1.47, 4.26, 26.46], [-0.06, 4.12, 27.5], [-1.46, 1.39, 28.03], [-0.02, 2.51, 28.21], [-0.34, 5.54, 28.6], [-4.35, 1.14, 7.35], [-4.35, 4.31, 7.38], [-5.81, 5.53, 7.61], [-4.35, 2.72, 8.19], [-5.81, 2.7, 9.2], [-5.8, 5.56, 9.43], [-4.35, 5.52, 10.39], [-5.8, 2.8, 11.09], [-4.35, 3.97, 11.18], [-4.35, 1.45, 11.28], [-5.81, 2.64, 13.03], [-2.9, 0.11, 13.16], [-4.35, 1.28, 13.2], [0.0, 4.16, 13.97], [-4.35, 4.11, 14.95], [-4.35, 1.41, 15.06], [0.0, 1.36, 16.04], [-4.35, 4.23, 16.81], [0.0, 5.41, 16.85], [-2.9, 2.88, 16.98], [-4.35, 4.06, 18.73], [-4.35, 1.53, 18.86], [0.0, 2.71, 18.9], [-4.35, 5.59, 19.67], [0.0, 5.54, 20.65], [0.0, 2.83, 20.76], [-4.35, 2.78, 21.74], [0.0, 0.05, 22.51], [-4.35, 1.23, 22.55], [-4.35, 4.31, 22.68], [-5.79, 5.49, 24.42], [-2.92, 2.97, 24.55], [-4.36, 4.15, 24.64], [-5.75, 1.42, 25.33], [-4.34, 1.4, 26.36], [-4.4, 4.26, 26.54], [-2.92, 4.3, 27.52], [-4.18, 1.64, 28.27], [-2.73, 2.72, 28.27], [-2.9, 0.28, 28.23], [-3.08, 4.19, 48.1], [-0.2, 2.85, 48.65], [-1.56, 3.44, 47.92], [-4.52, 2.88, 47.53], [-1.59, 1.03, 46.51], [-1.38, 4.19, 46.29], [-3.03, 5.36, 46.44], [-0.12, 5.56, 46.14], [-4.55, 4.26, 46.09], [-4.44, 1.13, 46.35], [-1.5, 2.51, 45.22], [-5.71, 5.58, 44.32], [-3.14, 5.5, 44.43], [-4.38, 1.31, 44.3], [-4.43, 4.11, 44.26], [-3.12, 2.7, 44.18], [-5.69, 2.69, 44.15], [-1.57, 5.5, 43.3], [-4.4, 3.94, 42.37], [-4.4, 1.44, 42.37], [-0.05, 2.69, 42.26], [-2.95, 2.69, 42.26], [-1.5, 1.45, 42.16], [-1.5, 3.94, 42.16], [-4.4, 5.5, 41.22], [-2.78, 2.69, 40.37], [-0.22, 2.69, 40.37], [-1.5, 4.1, 40.25], [-1.5, 1.29, 40.25], [-0.22, 5.5, 40.13], [-2.78, 5.5, 40.13], [-4.4, 2.69, 39.28], [-1.5, 1.14, 38.35], [-1.5, 4.25, 38.35], [-2.95, 5.5, 38.24], [-0.05, 5.5, 38.24], [-4.4, 4.25, 38.13], [-4.4, 1.14, 38.13], [-1.5, 2.69, 37.19], [-5.68, 5.5, 36.34], [-3.12, 5.5, 36.34], [-4.4, 1.29, 36.22], [-4.4, 4.09, 36.22], [-3.12, 2.69, 36.11], [-5.69, 2.69, 36.11], [-1.5, 5.5, 35.31], [-4.41, 3.96, 34.29], [-4.41, 1.43, 34.29], [-0.03, 2.69, 34.22], [-2.96, 2.69, 34.22], [-1.47, 1.44, 34.17], [-1.48, 3.94, 34.16], [-4.38, 5.5, 33.06], [-2.75, 2.69, 32.33], [-0.29, 2.69, 32.29], [-1.54, 4.12, 32.32], [-1.53, 1.26, 32.33], [-0.28, 5.49, 31.83], [-2.68, 5.5, 32.19], [-4.39, 2.76, 31.19], [-5.24, 5.45, 30.14], [-4.28, 4.11, 29.98], [-4.41, 1.31, 30.06]], "relaxed_positions_A": [[-1.45, 1.14, 7.35], [-1.45, 4.31, 7.38], [-2.9, 5.53, 7.61], [-1.45, 2.72, 8.19], [-2.9, 2.7, 9.2], [-2.9, 5.56, 9.43], [-1.45, 5.52, 10.39], [-2.9, 2.8, 11.09], [-1.45, 3.97, 11.18], [-1.45, 1.45, 11.28], [-2.9, 2.64, 13.03], [0.0, 0.11, 13.16], [-1.45, 1.28, 13.2], [-2.9, 4.16, 13.97], [-1.45, 4.11, 14.95], [-1.45, 1.41, 15.06], [-2.9, 1.36, 16.04], [-1.45, 4.23, 16.81], [-2.9, 5.41, 16.85], [0.0, 2.88, 16.98], [-1.45, 4.06, 18.73], [-1.45, 1.53, 18.86], [-2.9, 2.71, 18.9], [-1.45, 5.59, 19.67], [-2.9, 5.54, 20.65], [-2.9, 2.83, 20.76], [-1.45, 2.78, 21.74], [-2.9, 0.05, 22.51], [-1.45, 1.23, 22.55], [-1.45, 4.31, 22.68], [-2.92, 5.49, 24.44], [-5.8, 2.98, 24.56], [-1.45, 4.14, 24.62], [-2.91, 1.41, 25.35], [-1.42, 1.34, 26.25], [-1.47, 4.26, 26.47], [-0.06, 4.12, 27.49], [-1.46, 1.39, 28.03], [-0.02, 2.52, 28.23], [-0.33, 5.53, 28.61], [-4.35, 1.14, 7.35], [-4.35, 4.31, 7.38], [-5.81, 5.53, 7.61], [-4.35, 2.72, 8.19], [-5.81, 2.7, 9.2], [-5.8, 5.56, 9.43], [-4.35, 5.52, 10.39], [-5.8, 2.8, 11.09], [-4.35, 3.97, 11.18], [-4.35, 1.45, 11.28], [-5.81, 2.64, 13.03], [-2.9, 0.11, 13.16], [-4.35, 1.28, 13.2], [0.0, 4.16, 13.97], [-4.35, 4.11, 14.95], [-4.35, 1.41, 15.06], [0.0, 1.36, 16.04], [-4.35, 4.23, 16.81], [0.0, 5.41, 16.85], [-2.9, 2.88, 16.98], [-4.35, 4.06, 18.73], [-4.35, 1.53, 18.86], [0.0, 2.71, 18.9], [-4.35, 5.59, 19.67], [0.0, 5.54, 20.65], [0.0, 2.83, 20.76], [-4.35, 2.78, 21.74], [0.0, 0.05, 22.51], [-4.35, 1.23, 22.55], [-4.35, 4.31, 22.68], [-5.79, 5.49, 24.43], [-2.92, 2.97, 24.57], [-4.36, 4.15, 24.63], [-5.75, 1.42, 25.34], [-4.34, 1.39, 26.37], [-4.39, 4.26, 26.55], [-2.91, 4.3, 27.52], [-4.18, 1.63, 28.29], [-2.73, 2.73, 28.29], [-2.89, 0.28, 28.25], [-3.1, 4.19, 48.15], [-0.22, 2.84, 48.7], [-1.58, 3.43, 47.97], [-4.54, 2.87, 47.58], [-1.61, 1.02, 46.56], [-1.4, 4.18, 46.34], [-3.04, 5.35, 46.49], [-0.14, 5.55, 46.19], [-4.57, 4.25, 46.14], [-4.46, 1.12, 46.4], [-1.51, 2.5, 45.27], [-5.73, 5.57, 44.37], [-3.16, 5.49, 44.48], [-4.4, 1.3, 44.35], [-4.45, 4.1, 44.31], [-3.14, 2.69, 44.23], [-5.71, 2.68, 44.2], [-1.59, 5.49, 43.35], [-4.42, 3.93, 42.42], [-4.42, 1.44, 42.42], [-0.07, 2.68, 42.31], [-2.97, 2.68, 42.31], [-1.52, 1.44, 42.2], [-1.52, 3.93, 42.2], [-4.42, 5.49, 41.27], [-2.8, 2.68, 40.42], [-0.24, 2.68, 40.42], [-1.52, 4.09, 40.3], [-1.52, 1.28, 40.3], [-0.24, 5.49, 40.18], [-2.8, 5.49, 40.18], [-4.42, 2.68, 39.33], [-1.52, 1.13, 38.4], [-1.52, 4.24, 38.4], [-2.97, 5.49, 38.29], [-0.07, 5.49, 38.29], [-4.42, 4.24, 38.18], [-4.42, 1.13, 38.18], [-1.52, 2.68, 37.24], [-5.7, 5.49, 36.39], [-3.14, 5.49, 36.39], [-4.42, 1.28, 36.27], [-4.42, 4.09, 36.27], [-3.14, 2.68, 36.15], [-5.7, 2.68, 36.15], [-1.52, 5.49, 35.34], [-4.43, 3.95, 34.34], [-4.43, 1.42, 34.34], [-0.05, 2.69, 34.26], [-2.98, 2.68, 34.27], [-1.49, 1.44, 34.22], [-1.49, 3.93, 34.21], [-4.41, 5.48, 33.08], [-2.77, 2.68, 32.38], [-0.3, 2.68, 32.34], [-1.57, 4.12, 32.36], [-1.55, 1.25, 32.38], [-0.3, 5.49, 31.86], [-2.69, 5.5, 32.26], [-4.41, 2.74, 31.23], [-5.25, 5.45, 30.16], [-4.24, 4.13, 30.08], [-4.42, 1.31, 30.07]], "largest_force_eV_per_A": 0.07}, "notes_on_the_results": {"warnings": ["ZnAl₂O₄'s bare levels, and so the dipole, are those of its partly filled plane, and may be far from a real surface's. So may the line-up, where the crystals hardly bond.", "Alone, the slab of ZnAl₂O₄ has rearranged, moving an atom of O by 1.8 Å. Its bare levels are that slab's, and the work is measured against it."]}, "run_times": ["structure search with the learned potential PET-MAD and D3 (143 atoms): 417 s on 16 vCPUs (AMD EPYC).", "r²SCAN+rVV10 potentials and edges of a bulk crystal in our DFT code, 2 runs (10 to 14 atoms): 5 to 7 s each on 16 vCPUs (AMD EPYC, Intel Xeon).", "HSE06 band edges of a bulk crystal in our DFT code, 2 runs (10 to 14 atoms): 9 to 27 s each on 16 vCPUs (AMD EPYC, Intel Xeon).", "r²SCAN+rVV10 relaxation of a slab in our DFT code, 5 runs (63 to 143 atoms): 66 to 491 s each on 16 vCPUs (AMD EPYC).", "r²SCAN+rVV10 single point of a slab in our DFT code, 5 runs (63 to 143 atoms): 21 to 99 s each on 16 vCPUs (AMD EPYC)."]}